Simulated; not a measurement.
{"reaction": "SiH3N(CH3)2 + HCOOH → SiH3OCHO + HN(CH3)2", "what": "Protolysis in the gas: the HCOO of HCOOH takes the place of N(CH3)2 on Si, and that leaves with its H.", "about": "One reaction of two uncharged molecules in the gas. The first is a precursor for atomic layer or chemical vapour deposition, a fragment of one or the product of its earlier exchanges, and the other a co-reactant, etchant, by-product or radical that it may meet. Such reactions run where doses overlap, and are only analogues of those on a surface. The reaction was listed by rule, so the same pair may react faster in another way, and its molecules may never have been made. Each is taken as a monomer, though some, such as BH3 and many of Al's, dimerise. Formulas show which atoms are joined, and no multiple bonds.", "method": {"program": "PySCF 2.15.1, in Gaussian basis sets with density fitting. Elements beyond Kr have scalar-relativistic core potentials, and lighter ones no relativity.", "search": "The learned potential OrbMol-v2 searched each molecule's shapes, conformers and spins. It sought the path from random guesses with the bonds half made, and by drawing the free molecules together, and followed each saddle down on both sides. Isomers of one complex are taken to interconvert freely.", "structures": "The lowest few forms of each molecule and the lowest path's saddles were relaxed in ωB97X-D3(BJ), in def2-TZVP with def2-SVP on C and H. So were that path's intermediates, and the reactants' complex and the deepest one where the potential binds them by over 34 kJ/mol, in one whole spin. That functional also gave the harmonic vibrations (by finite differences), the dipoles, the Mayer bond orders and the Hirshfeld charges, whose free atoms are spherical, spin-restricted Hartree–Fock ones.", "energies": "Single points on those structures in def2-TZVPD, with no counterpoise correction. ωB97M-V is the main method, and each molecule has the spin that is lowest in it. Open shells are unrestricted, and so is a singlet saddle, pair's complex or molecule with a partly filled d shell, where ωB97X-D3(BJ) finds that lower. Those states were tested for stability only in that functional, from which the others start. The d⁰ molecules of Cr, Ru and Os were tested too, unless a doubt says otherwise, but are taken as open shells only where all four functionals prefer that by 8 kJ/mol or more, since exact exchange favours it. Other singlet molecules are restricted and untested. r²SCAN has no exact exchange, and usually puts barriers too low. Spin–orbit coupling is left out, but for the levels of free O, OH and halogen atoms, which are from separate first-order PBE0 runs in our DFT code.", "CCSD(T)": "On restricted Hartree–Fock orbitals with a frozen core, in def2-TZVPP, plus MP2's change on going to def2-QZVPP. It isn't extrapolated to a complete basis. Transition metals' outer s and p shells, and the d shells of Ga to Br and In to I, are correlated in these valence bases with no counterpoise correction, which overbinds their saddles and complexes (by up to 26 kJ/mol, or 39%, in a few tests in MP2).", "thermal_terms": "Ideal gases at 1 bar, of rigid rotors with unscaled harmonic vibrations, each in one conformer. The entropy of modes under about 100 cm⁻¹ is damped by Grimme's formula. All the methods share these terms.", "rates": "Transition-state theory from the free reactants over each saddle, with Eckart's tunnelling. That is in series with their meeting, as hard spheres 5 Å across, and with the products' parting, by detailed balance with such a meeting (or for a single product, with its falling apart at kT/h). They're forward rates, in the limit of high pressure, with any complex in a steady state. An error of 10 kJ/mol changes one eightfold at 300 °C. The shared entropies' error can be tenfold too, and isn't in the spread."}, "known_errors": ["Against measurements on small molecules, ωB97M-V missed three of our five marks. Its reaction enthalpies are off by 7 kJ/mol on average (8%) in 27 cases with no transition metal, which passed, and by 20 (24%) in 14 with one, which missed. Its 16 rates of abstraction are off threefold on average, which passed. Its 12 other rates are off twentyfold, and their changes between like cases by 106%, which missed. The worst are its only two of transition metals: Ti(NMe2)4 with NH3 is ten million times too slow, for no known reason, and Fe(CO)4 with H2, which changes spin, 20,000 times too fast. Its 20 activation energies are off by 7 kJ/mol (42%), which missed. In that order CCSD(T), which lacks that Ti case, is off by 6%, 16%, elevenfold, eightfold and 21%. Four more cases have no calculated rate. Nearly all the rates are of silanes and germanes, and none is of Mo, W, Ru, Rh or Ir, nor of an exchange between centres, a silylation, an addition to an oxo or a transfer of O.", "In 47 random cases with a rate, most of them small, a separate search from other random starts gave one over ten times higher in 1 (2%), by 300,000 times, and over ten times lower in 2.", "DFT refines only the potential's lowest saddle for a stage, unless that fails. "], "molecules": {"SiH3N(CH3)2": {"spin": "singlet", "reacting_bonds": ["Si–N 1.72 Å, order 1.11"], "charges_e": ["Si +0.34"], "dipole_D": 1.06, "symmetry_number": 1}, "HCOOH": {"spin": "singlet", "reacting_bonds": ["H–O 0.97 Å, order 0.95"], "dipole_D": 1.52, "symmetry_number": 1}, "SiH3OCHO": {"spin": "singlet", "reacting_bonds": ["Si–O 1.70 Å, order 0.94; summed over that group's 2 donor atoms, 1.02"], "charges_e": ["Si +0.40"], "dipole_D": 1.55, "symmetry_number": 1}, "HN(CH3)2": {"spin": "singlet", "reacting_bonds": ["H–N 1.01 Å, order 0.98"], "dipole_D": 1.07, "symmetry_number": 1}}, "reaction_enthalpy_at_298_K_kJ_mol": {"ωB97M-V": -32.9, "PW6B95-D3(BJ)": -33.2, "PBE0-D3(BJ)": -28.5, "r²SCAN-D4": -33.2, "CCSD(T)": -34.0, "range": "5.5 kJ/mol, 17% of their mean size", "signs": "agree"}, "of_which_zero_point_kJ_mol": 2.4, "reaction_entropy_at_298_K_J_mol_K": -3.5, "ωB97M-V_reaction_free_energy_at_1_bar_kJ_mol": {"100 °C": -31.7, "200 °C": -31.5, "300 °C": -31.3, "400 °C": -31.2}, "paths": [{"whole_spin": "singlet", "tries": 128, "path": "The lowest found. A lower one may exist.", "stages": [{"saddle_between": "the reactants' complex and the products' complex, by descents on the potential, whose saddle is like this one", "imaginary_mode_cm-1": "724i", "enthalpy_over_the_free_reactants_at_298_K_kJ_mol": {"ωB97M-V": -29.5, "PW6B95-D3(BJ)": -23.7, "PBE0-D3(BJ)": -35.5, "r²SCAN-D4": -41.3, "CCSD(T)": -27.1, "range": "17.6 kJ/mol, 56% of their mean size", "signs": "agree"}, "of_which_zero_point_kJ_mol": -1.2, "entropy_at_298_K_J_mol_K": -179.2, "parting": ["Si–N 1.82 Å, order 0.84", "H–O 1.25 Å, order 0.54"], "forming": ["Si–O 2.51 Å, order 0.17", "H–N 1.25 Å, order 0.50"], "charge_on_the_first_reactants_atoms_e": 0.23, "structure_Å": "C 0.00 0.00 0.00; H -0.08 0.39 1.03; H 0.89 -0.65 -0.07; H -0.90 -0.60 -0.23; N 0.14 1.13 -0.93; C 0.38 0.69 -2.31; H 0.45 1.57 -2.97; H -0.43 0.04 -2.68; H 1.33 0.14 -2.36; Si -1.26 2.29 -0.81; H -0.88 3.61 -1.34; H -1.98 2.20 0.47; H -2.19 1.69 -1.83; O 0.26 3.24 0.95; C 1.49 3.19 0.78; H 2.15 3.85 1.39; O 2.08 2.43 -0.06; H 1.14 1.77 -0.55"}], "lowest_complexes_found": [{"what": "the products' complex", "enthalpy_over_the_free_reactants_at_298_K_kJ_mol": {"ωB97M-V": -75.8, "PW6B95-D3(BJ)": -74.2, "PBE0-D3(BJ)": -73.8, "r²SCAN-D4": -76.4, "range": "2.6 kJ/mol, 3% of their mean size", "signs": "agree"}, "entropy_at_298_K_J_mol_K": -172.7, "parting": ["Si–N 2.21 Å, order 0.36", "H–O 4.58 Å, order 0.00"], "forming": ["Si–O 1.76 Å, order 0.78; summed over that group's 2 donor atoms, 0.86", "H–N 1.02 Å, order 0.95"], "charge_on_the_first_reactants_atoms_e": 0.16}, {"what": "the reactants' complex", "enthalpy_over_the_free_reactants_at_298_K_kJ_mol": {"ωB97M-V": -39.3, "PW6B95-D3(BJ)": -35.1, "PBE0-D3(BJ)": -42.4, "r²SCAN-D4": -43.7, "range": "8.6 kJ/mol, 21% of their mean size", "signs": "agree"}, "entropy_at_298_K_J_mol_K": -159.6, "parting": ["Si–N 1.75 Å, order 1.00", "H–O 1.01 Å, order 0.88"], "forming": ["Si–O 3.65 Å, order 0.00", "H–N 1.73 Å, order 0.12"], "charge_on_the_first_reactants_atoms_e": 0.12}]}], "rates": {"°C": [100, 200, 300, 400], "log10_rate_constant_cm3_per_molecule_and_s": {"ωB97M-V": [-11.7, -12.4, -12.8, -13.1], "PW6B95-D3(BJ)": [-12.5, -13.0, -13.3, -13.5], "PBE0-D3(BJ)": [-10.8, -11.7, -12.2, -12.6], "r²SCAN-D4": [-10.1, -11.1, -11.7, -12.1], "CCSD(T)": [-12.0, -12.6, -13.0, -13.2], "range": [2.4, 1.9, 1.6, 1.4]}, "ωB97M-V_log10_chance_per_collision": [-2.3, -3.0, -3.5, -3.8], "ωB97M-V_limited_at_300_°C_by": "a saddle", "ωB97M-V_tunnelling_factor_at_the_highest_saddle": [1.0, 1.0, 1.0, 1.0]}, "doubts": ["Some of these results are doubtful; see the notes after them."], "notes_on_the_results": {"doubts": ["Its highest saddle lies below the free reactants in electronic energy, where transition-state theory overstates the rate. No barrier was sought on the way into the complex before it."]}, "run_times": ["search over shapes, conformers and spins, with the learned potential OrbMol-v2, 4 runs (5 to 13 atoms): 20 to 26 s each on 4 vCPUs (AMD EPYC).", "ωB97X-D3(BJ) relaxations and vibrations, and single points in four functionals, in PySCF, 4 runs (5 to 13 atoms): 63 to 245 s each on 4 vCPUs (AMD EPYC).", "search for a reaction's path, with the learned potential OrbMol-v2, 2 runs (18 atoms): 343 to 427 s each on 16 vCPUs (AMD EPYC, Intel Xeon).", "ωB97X-D3(BJ) saddle search and vibrations, and single points in four functionals, in PySCF (18 atoms): 707 s on 8 vCPUs (AMD EPYC).", "ωB97X-D3(BJ) relaxation of a complex, its vibrations, and single points in four functionals, in PySCF, 2 runs (18 atoms): 688 to 825 s each on 8 vCPUs (AMD EPYC).", "CCSD(T) in a triple-zeta basis, and MP2 in that and a quadruple-zeta one, in PySCF (18 atoms): 3,476 s on 16 vCPUs (AMD EPYC).", "CCSD(T) in a triple-zeta basis, and MP2 in that and a quadruple-zeta one, in PySCF, 2 runs (8 to 13 atoms): 118 to 349 s each on 8 vCPUs (AMD EPYC, Intel Xeon).", "CCSD(T) in a triple-zeta basis, and MP2 in that and a quadruple-zeta one, in PySCF, 2 runs (5 to 10 atoms): 26 to 91 s each on 4 vCPUs (AMD EPYC)."]}